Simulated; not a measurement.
{"material": "Pm-3m Sr₃BiN(110) on Pnma CaTiO₃(100)", "family": "junctions of semiconductors and insulators", "design": {"substrate": "CaTiO3", "film": "Sr3BiN", "fit": 1}, "method": "One abrupt interface between two stoichiometric slabs in vacuum, at 0 K, with the film strained to the substrate. Indices are on the axes of each space group's standard setting. Each crystal was relaxed beforehand in r²SCAN+rVV10 in VASP. The learned potential PET-MAD ranked its faces and endings, and with D3 chose the arrangement, and but for magnetic metals and some other magnets set the film's thinning and inner displacements and each slab's far face, which DFT holds as they are. r²SCAN+rVV10 in our DFT code (PAW, 480 eV, dipole correction) relaxed up to 6 Å on each side of the interface, and the same atoms of each slab alone, for up to three pairs of endings. The values are those of the pair with the highest work of separation less the cost of its two cuts, which is the potential's less what the bare slabs gain in DFT. Band edges are those of the unstrained bulk crystals in HSE06, plus any spin–orbit shift, lined up by the atoms' potentials in each slab's middle, and followed to the interface along any field there. The spin–orbit shifts of Sr₃BiN are HSE06's own, on that build. They're how far the whole zone's edges move, against the mean potential, when the coupling is turned on.", "check_against_measurements": {"summary": "The valence offsets were compared with published measurements on 103 pairs, whatever face was measured, and the conduction offsets on 40, many of them derived from measured gaps. They were 0.91 and 0.93 eV off (root mean square). Half of the valence offsets were within 0.38 eV, but 19 missed by over 1 eV, and the worst by 3.9 eV. Sorted afterwards, those with a face that is said to be made neutral by a partly filled plane, or with a warning of a field, did no better than predicting no change, and those with a gap of over 6 eV were about 1.2 eV off. The work and the dipole are unchecked. About a fifth of the library was added after this comparison: most of its magnets, ordered alloys and semimetals, every crystal of over 24 atoms, and those with Pr, Nd or a noble gas.", "properties": {"valence offset": {"bar": "missed, with a mean error in a change of 0.92 eV, against a bar of 0.35 and 1.76 for predicting no change", "least_change_taken_as_resolved": "0.95 eV"}, "conduction offset": {"bar": "missed, with a mean error in a change of 0.70 eV, against a bar of 0.35 and 1.42 for predicting no change", "least_change_taken_as_resolved": "0.95 eV"}}}, "warnings": ["Nothing tests how far the two crystals would react in time, or whether this interface could be grown. Other faces, endings or oxygen contents can give very different values."], "caution": "Some of these results are doubtful; see the notes after them.", "substrate": {"formula": "CaTiO3", "space_group": "Pnma", "lattice_lengths_A": [5.444, 7.62, 5.363], "face": "(100)", "cells_in_the_ending": 1, "outer_planes_before_relaxing": "O₂, CaTi₂O at 1.1 Å, CaO at 1.3 Å, O₂ at 2.3 Å", "on_the_relaxed_bare_face": "each element's outermost atom lies at a depth of 0.0 Å for O, 0.8 Å for Ca and 1.0 Å for Ti", "hse06_gap_eV": 3.93, "r2scan_rvv10_gap_without_spin_orbit_coupling_eV": 2.82, "spin_orbit_coupling_included": false, "bare_ionisation_energy_eV": 7.65, "bare_electron_affinity_eV": 3.72}, "film": {"formula": "Sr3BiN", "space_group": "Pm-3m", "lattice_lengths_A": [5.209, 5.209, 5.209], "face": "(110)", "cells_in_the_ending": 1, "outer_planes_before_relaxing": "Sr, SrBiN at 1.8 Å (the cut goes through a plane of Sr₂, and leaves it partly filled, with Sr)", "on_the_relaxed_bare_face": "each element's outermost atom lies at a depth of 0.0 Å for Sr, 1.4 Å for N and 1.5 Å for Bi", "note": "The lattice lengths are the unstrained crystal's, and the bare levels the strained film's.", "hse06_gap_eV": 0.58, "r2scan_rvv10_gap_without_spin_orbit_coupling_eV": 0.55, "spin_orbit_coupling_included": true, "bare_ionisation_energy_eV": 1.99, "bare_electron_affinity_eV": 1.42}, "fit": "1 cell of Sr₃BiN(110) on 1 of CaTiO₃(100), with [001] along [001], in 40.9 Å² and 100 atoms; the film is strained by +3.4% and +2.9% in the plane and −1.2% along its normal", "values": {"valence_offset_eV": 3.95, "conduction_offset_eV": 0.59, "work_of_separation_J_per_m2": 0.86, "shortest_distance_across_A": 2.51, "interface_dipole_eV": -1.71, "alignment": "a broken gap (type III), with the lower conduction edge in CaTiO₃ and the higher valence edge in Sr₃BiN"}, "standard_errors": {"valence_offset_eV": 0.2, "conduction_offset_eV": 0.2, "interface_dipole_eV": 0.2}, "definitions": {"valence_offset_eV": "The film's valence edge less the substrate's.", "conduction_offset_eV": "The film's conduction edge less the substrate's.", "work_of_separation_J_per_m2": "The energy to part the interface into two relaxed slabs, with the film still strained.", "shortest_distance_across_A": "The shortest distance between an atom of the substrate and one of the film.", "interface_dipole_eV": "How far joining raises the film's levels against the substrate's, from where a common vacuum level puts them.", "standard_errors": "Rough allowances for tied endings, a field in a slab, charge in r²SCAN's bands or a semimetal's gap on the k-mesh. They aren't statistical, and leave out the method's own error."}, "search": ["the learned potential PET-MAD, with D3's dispersion, relaxed 32 placings, and has a work of separation of 0.93 J/m² for this one", "CaTiO₃ ends, before relaxing and in one cell of its face, in O₂, CaTi₂O at 1.1 Å, CaO at 1.3 Å, O₂ at 2.3 Å", "Sr₃BiN ends, before relaxing and in one cell of its face, in Sr, SrBiN at 1.8 Å (the cut goes through a plane of Sr₂, and leaves it partly filled, with Sr)"], "other_endings": [], "bonding": "shortest distance across 2.51 Å (Sr–O, the film's atom first); contacts within 1.17 times their covalent radii and 0.7 Å of both atoms' shortest: Sr–O 7.3 per nm² at 2.51–2.65 Å", "structure": {"cell_A": [[5.363, 0.0, 0.0], [0.0, 7.62, 0.0], [0.0, 0.0, 56.0]], "symbols": "O O Ca O Ti Ti O Ca O O O O Ca O Ti Ti O Ca O O O O Ca O Ti Ti O Ca O O O O Ca O Ti Ti O Ca O O O O Ca O Ti Ti O Ca O O O O Ca O Ti Ti O Ca O O O O Ca O Ti Ti O Ca O O Sr Sr Bi N Sr Sr Sr Bi N Sr Sr Sr Bi N Sr Sr Sr Bi N Sr Sr Sr Bi N Sr Sr Sr Bi N Sr", "substrate_atoms": 70, "positions_from_the_learned_potential_A": [[3.66, 3.72, 7.44], [3.66, 0.1, 7.44], [2.69, 5.72, 8.2], [0.37, 1.91, 8.09], [5.13, 0.08, 8.39], [5.13, 3.74, 8.39], [5.29, 5.72, 8.32], [2.59, 1.91, 8.51], [1.65, 4.03, 9.46], [1.65, 7.4, 9.46], [4.33, 3.55, 10.01], [4.33, 0.26, 10.01], [0.03, 5.72, 10.84], [2.29, 1.91, 10.99], [2.6, 7.62, 11.05], [2.6, 3.82, 11.05], [3.08, 5.72, 11.14], [5.28, 1.91, 11.37], [1.12, 4.12, 12.21], [1.12, 7.31, 12.21], [3.8, 3.51, 12.66], [3.8, 0.3, 12.66], [2.64, 5.72, 13.58], [0.41, 1.9, 13.7], [0.0, 0.0, 13.8], [0.0, 3.81, 13.8], [4.95, 5.72, 13.9], [2.73, 1.9, 14.03], [1.56, 4.11, 14.94], [1.56, 7.32, 14.94], [4.24, 3.51, 15.38], [4.24, 0.3, 15.38], [0.04, 5.72, 16.3], [2.27, 1.9, 16.42], [2.68, 0.0, 16.52], [2.68, 3.81, 16.52], [3.09, 5.72, 16.62], [5.32, 1.9, 16.75], [1.12, 4.11, 17.67], [1.12, 7.32, 17.67], [3.8, 3.51, 18.1], [3.8, 0.3, 18.1], [2.64, 5.72, 19.02], [0.41, 1.9, 19.15], [0.0, 0.0, 19.25], [0.0, 3.81, 19.25], [4.95, 5.72, 19.34], [2.73, 1.9, 19.47], [1.55, 4.1, 20.42], [1.54, 7.33, 20.43], [4.23, 3.51, 20.89], [4.22, 0.29, 20.89], [0.04, 5.72, 21.62], [2.27, 1.91, 21.93], [2.73, 0.01, 22.0], [2.72, 3.8, 21.98], [3.06, 5.71, 22.11], [5.34, 1.89, 22.15], [0.96, 4.14, 23.03], [0.98, 7.28, 23.07], [3.6, 3.57, 23.71], [3.62, 0.25, 23.71], [2.65, 5.71, 24.46], [0.17, 1.9, 24.59], [0.09, 7.54, 24.6], [0.06, 3.88, 24.56], [4.83, 5.72, 25.05], [2.49, 1.95, 25.06], [1.46, 4.01, 25.68], [1.5, 7.41, 25.74], [0.58, 1.56, 48.56], [3.26, 3.78, 47.13], [3.26, 7.6, 47.08], [0.57, 3.41, 47.14], [0.58, 5.72, 45.62], [0.58, 1.86, 45.16], [3.26, 7.43, 43.54], [3.26, 3.62, 43.54], [0.58, 7.43, 43.54], [0.58, 1.72, 41.72], [0.58, 5.52, 41.72], [3.26, 3.62, 39.9], [3.26, 7.43, 39.9], [0.58, 3.62, 39.9], [0.58, 5.52, 38.08], [0.58, 1.72, 38.08], [3.26, 7.43, 36.26], [3.26, 3.62, 36.26], [0.58, 7.43, 36.26], [0.58, 1.72, 34.44], [0.58, 5.52, 34.44], [3.26, 3.59, 32.62], [3.25, 7.5, 32.75], [0.58, 3.64, 32.72], [0.57, 5.71, 30.99], [0.59, 1.99, 30.48], [3.27, 0.01, 29.16], [3.29, 3.87, 29.12], [0.51, 7.4, 29.23], [0.63, 5.61, 27.48]], "relaxed_positions_A": [[3.66, 3.72, 7.44], [3.66, 0.1, 7.44], [2.69, 5.72, 8.2], [0.37, 1.91, 8.09], [5.13, 0.08, 8.39], [5.13, 3.74, 8.39], [5.29, 5.72, 8.32], [2.59, 1.91, 8.51], [1.65, 4.03, 9.46], [1.65, 7.4, 9.46], [4.33, 3.55, 10.01], [4.33, 0.26, 10.01], [0.03, 5.72, 10.84], [2.29, 1.91, 10.99], [2.6, 7.62, 11.05], [2.6, 3.82, 11.05], [3.08, 5.72, 11.14], [5.28, 1.91, 11.37], [1.12, 4.12, 12.21], [1.12, 7.31, 12.21], [3.8, 3.51, 12.66], [3.8, 0.3, 12.66], [2.64, 5.72, 13.58], [0.41, 1.9, 13.7], [0.0, 0.0, 13.8], [0.0, 3.81, 13.8], [4.95, 5.72, 13.9], [2.73, 1.9, 14.03], [1.56, 4.11, 14.94], [1.56, 7.32, 14.94], [4.24, 3.51, 15.38], [4.24, 0.3, 15.38], [0.04, 5.72, 16.3], [2.27, 1.9, 16.42], [2.68, 0.0, 16.52], [2.68, 3.81, 16.52], [3.09, 5.72, 16.62], [5.32, 1.9, 16.75], [1.12, 4.11, 17.67], [1.12, 7.32, 17.67], [3.8, 3.51, 18.1], [3.8, 0.3, 18.1], [2.64, 5.72, 19.02], [0.41, 1.9, 19.15], [0.0, 0.0, 19.25], [0.0, 3.81, 19.25], [4.95, 5.72, 19.34], [2.73, 1.9, 19.47], [1.55, 4.11, 20.4], [1.55, 7.32, 20.41], [4.23, 3.51, 20.88], [4.23, 0.3, 20.88], [0.04, 5.73, 21.62], [2.25, 1.9, 21.89], [2.73, 0.02, 22.0], [2.71, 3.8, 21.98], [3.07, 5.71, 22.1], [5.32, 1.9, 22.18], [0.95, 4.13, 23.03], [0.99, 7.28, 23.07], [3.6, 3.55, 23.7], [3.64, 0.27, 23.7], [2.65, 5.71, 24.45], [0.19, 1.9, 24.61], [0.11, 7.56, 24.61], [0.06, 3.88, 24.57], [4.83, 5.73, 25.04], [2.5, 1.96, 25.14], [1.47, 4.02, 25.66], [1.52, 7.39, 25.74], [0.57, 1.58, 48.51], [3.26, 3.79, 47.07], [3.26, 7.62, 47.02], [0.57, 3.43, 47.08], [0.58, 5.73, 45.56], [0.57, 1.87, 45.1], [3.25, 7.44, 43.48], [3.25, 3.63, 43.48], [0.57, 7.44, 43.48], [0.57, 1.73, 41.66], [0.57, 5.54, 41.66], [3.25, 3.63, 39.84], [3.25, 7.44, 39.84], [0.57, 3.63, 39.84], [0.57, 5.54, 38.02], [0.57, 1.73, 38.02], [3.25, 7.44, 36.21], [3.25, 3.63, 36.21], [0.57, 7.44, 36.21], [0.57, 1.73, 34.39], [0.57, 5.54, 34.39], [3.25, 3.6, 32.57], [3.24, 7.48, 32.66], [0.57, 3.64, 32.63], [0.55, 5.7, 30.93], [0.57, 2.0, 30.44], [3.25, -0.0, 29.11], [3.3, 3.84, 28.98], [0.5, 7.39, 29.2], [0.63, 5.61, 27.42]], "largest_force_eV_per_A": 0.032}, "notes_on_the_results": {"warnings": ["The slab of CaTiO₃ carries a field, by which its levels are put 0.29 eV lower at the interface than in its middle. The values are less sure for that.", "Sr₃BiN's bare levels, and so the dipole, are those of its partly filled plane, and may be far from a real surface's. So may the line-up, where the crystals hardly bond.", "In r²SCAN's narrower gaps the two crystals' bands overlap, so charge that passes between them may make the offsets too small.", "The comparison with measurements had no search of the whole zone, and took every spin–orbit shift from r²SCAN, so it doesn't test how the edges of Sr₃BiN are found here."]}, "run_times": ["structure search with the learned potential PET-MAD and D3 (100 atoms): 276 s on 16 vCPUs (AMD EPYC).", "r²SCAN+rVV10 potentials and edges of a bulk crystal in our DFT code, 2 runs (5 to 20 atoms): 5 to 10 s each on 16 vCPUs (AMD EPYC).", "HSE06 band edges of a bulk crystal in our DFT code (20 atoms): 12 s on 60 vCPUs (AMD EPYC).", "HSE06 band edges of a bulk crystal in our DFT code (5 atoms): 6 s on 16 vCPUs (AMD EPYC).", "r²SCAN+rVV10 relaxation of a slab in our DFT code, 3 runs (30 to 100 atoms): 59 to 318 s each on 16 vCPUs (Intel Xeon).", "r²SCAN+rVV10 single point of a slab in our DFT code, 3 runs (30 to 100 atoms): 30 to 128 s each on 16 vCPUs (Intel Xeon).", "HSE06 band edges of CaTiO₃, at listed points and over the zone, in our DFT code (20 atoms): 14 s on 16 vCPUs (Intel Xeon).", "HSE06 band edges of Sr₃BiN, at listed points and over the zone, in our DFT code (5 atoms): 8 s on 16 vCPUs (AMD EPYC).", "HSE06 band edges of Sr₃BiN over the zone, without and with spin–orbit coupling, each started from r²SCAN, in our DFT code (5 atoms): 65 s on 16 vCPUs (Intel Xeon)."]}